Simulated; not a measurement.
{"formula": "Ti6AlP2", "space_group": "P-62m", "property": "orbital make-up of the electronic states", "method": {"name": "r²SCAN, with Löwdin's projections of the states", "program": "our DFT code", "known_error": "In our tests on 61 crystals, our DFT code and VASP agreed within 0.05 eV on a centre and 1 point on a share nine times in ten, but another choice of orbitals often changes a share by 10 to 60% of itself, and typically moves a centre by 0.1 eV, or by 0.3 for an early metal's d and 0.7 for a metal's p."}, "notes": ["Our DFT code projects the states on free atoms' orbitals, made orthogonal by Löwdin's method, and our own script averages over energy, so counts and shares are approximate.", "A shell's centre is the mean energy of the middle 80% of its filled states, over all its element's atoms, and its marks are the means around their 10% and 90% points. Its count includes its share of the bonds, so a formally empty shell has one too.", "Energies are from the Fermi level, and states are counted down to −17 eV. A shell may have gaps between its marks, so its centre is a mean and needn't be a level. Weight in a distant band can pull a mark far out, and the centre too.", "Densities of states are of both spins, and are converged to about 5%, except beside narrow peaks and in dips. Those at the Fermi level are averaged over about 0.1 eV, so beside a steep edge they take in its tail.", "The rest of the states lies in shells that aren't named, such as most elements' outer s, or in no orbital, as between the atoms. Most metals' empty p shells aren't projected on, so their neighbours' counts and shares take in part of that weight."], "structure": {"cell": {"a": 6.736, "c": 3.548}, "sites": [["Ti", "3f", 0.4151, 0, 0], ["Ti", "3g", 0.7365, 0, 0.5], ["Al", "1a", 0, 0, 0], ["P", "2d", "1/3", "2/3", 0.5]], "relaxed_in": "r²SCAN", "starting_structure": "a guess, made by putting other elements into a known structure and scaling its cell"}, "values": {"filled_shells": {"Ti 3d": {"electrons_per_atom": 3.0, "centre_eV": -1.47, "lower_mark_eV": -4.5, "upper_mark_eV": -0.3}, "Al 3p": {"electrons_per_atom": 2.6, "centre_eV": -2.11, "lower_mark_eV": -4.5, "upper_mark_eV": -0.8}, "P 3p": {"electrons_per_atom": 3.9, "centre_eV": -4.1, "lower_mark_eV": -5.4, "upper_mark_eV": -2.3}}, "states_at_the_fermi_level_per_eV_per_atom": 0.37, "mean_states_per_eV_per_atom_in_ranges_from_the_fermi_level": {"−1.5 to 0 eV": 1.01, "−0.3 to 0 eV": 0.55, "0 to 0.3 eV": 0.34, "0 to 1.5 eV": 0.75}, "shares_at_the_fermi_level_percent": {"Ti 3d": 90, "P 3p": 3, "Al 3p": 2, "the rest": 5}, "states_at_the_fermi_level_per_eV_per_atom_of_its_element": {"Ti 3d": 0.5, "Al 3p": 0.062, "P 3p": 0.044}}, "ground_state": {"method": "r²SCAN", "program": "our DFT code", "energy_above_hull_meV_per_atom": 89, "magnetic_order": "none"}, "notes_on_the_results": {"notes": ["Within 1.5 eV of the Fermi level the density of states, per eV and atom and averaged over about 0.1 eV, is highest (1.61) at −0.75 eV. It stays above half of that from −1.23 to −0.28 eV. Within 1.5 eV of the Fermi level it is lowest (0.19) at the lower end of that range."]}, "run_times": {"this_property": ["Our DFT code, r²SCAN single point with density of states (9 atoms, 360 k-points, 2,299-point k-mesh for the density of states): 53 s on 4 vCPUs (AMD EPYC)."]}}